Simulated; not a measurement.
{"series": "OH replaced by X (1.1 per nm², or 1/6 for each (1×1) cell of the unreconstructed face), on AlN(10-10), with one OH on each top Al and one H on each top N", "what_changes": "the halogen X", "about": "These values are gathered from the members' own records, and the series may have further members that aren't given here. A pair of members is compared in the methods that have both. The methods disagree on it if two put it in opposite orders, each by more than any stated margin, and it's otherwise too close to tell if one is within that margin. Signs are counted likewise. A percentage is null where the mean size is within the margin. Agreement between methods doesn't show that they're right.", "quantities": [{"quantity": "the mean energy of OH(surface) + HX(g) → X(surface) + H₂O(g), in eV", "methods_and_checks": ["r²SCAN+rVV10, on the lowest structures that a search on learned potentials and DFT's relaxations found. A mean or a change counts from the starting surface. RPBE, rev-vdW-DF2 and HSE06 are single points on the r²SCAN+rVV10 structures and lattice, and of those only rev-vdW-DF2 has dispersion. The cell keeps the untreated lattice, so a modified layer can be strained. Energies have no zero-point, thermal or spin–orbit terms, and none is a barrier. These values haven't been checked against measurements. "], "members": [{"member": "F", "note": "The added atoms lie on the surface, and break none of its back bonds. Its own record lists a doubt.", "r²SCAN+rVV10": -0.44, "RPBE": -0.51, "rev-vdW-DF2": -0.41, "HSE06": -0.46}, {"member": "Cl", "note": "The added atoms lie on the surface, and break none of its back bonds. Its own record lists a doubt.", "r²SCAN+rVV10": -0.19, "RPBE": -0.12, "rev-vdW-DF2": -0.17, "HSE06": -0.18}, {"member": "Br", "note": "The added atoms lie on the surface, and break none of its back bonds. Its own record lists a doubt.", "r²SCAN+rVV10": -0.18, "RPBE": -0.06, "rev-vdW-DF2": -0.15, "HSE06": -0.15}], "agreement": {"margin": 0.03, "all methods": {"on_each_member's_sign": {"agree": 3, "disagree": 0}, "on_each_pair's_order": {"agree": 2, "disagree": 0, "too_close_to_tell": 1}}, "RPBE against r²SCAN+rVV10": {"on_each_member's_sign": {"agree": 3, "disagree": 0}, "on_each_pair's_order": {"agree": 2, "disagree": 0, "too_close_to_tell": 1}, "mean_difference": 0.04, "mean_absolute_difference_as_percent_of_the_mean_size": 32.1, "mean_absolute_difference_in_changes_between_members_as_percent_of_their_mean_size": 73.1}, "rev-vdW-DF2 against r²SCAN+rVV10": {"on_each_member's_sign": {"agree": 3, "disagree": 0}, "on_each_pair's_order": {"agree": 2, "disagree": 0, "too_close_to_tell": 1}, "mean_difference": 0.0267, "mean_absolute_difference_as_percent_of_the_mean_size": 9.9, "mean_absolute_difference_in_changes_between_members_as_percent_of_their_mean_size": 3.8}, "HSE06 against r²SCAN+rVV10": {"on_each_member's_sign": {"agree": 3, "disagree": 0}, "on_each_pair's_order": {"agree": 2, "disagree": 0, "too_close_to_tell": 1}, "mean_difference": 0.00667, "mean_absolute_difference_as_percent_of_the_mean_size": 7.4, "mean_absolute_difference_in_changes_between_members_as_percent_of_their_mean_size": 19.2}}}, {"quantity": "the rise of the vacuum level over the slab's inside, in eV", "methods_and_checks": ["r²SCAN+rVV10, on the lowest structures that a search on learned potentials and DFT's relaxations found. A mean or a change counts from the starting surface. RPBE, rev-vdW-DF2 and HSE06 are single points on the r²SCAN+rVV10 structures and lattice, and of those only rev-vdW-DF2 has dispersion. The cell keeps the untreated lattice, so a modified layer can be strained. Energies have no zero-point, thermal or spin–orbit terms, and none is a barrier. These values haven't been checked against measurements. "], "members": [{"member": "F", "note": "Its own record lists a doubt.", "r²SCAN+rVV10": 0.24, "RPBE": 0.23, "rev-vdW-DF2": 0.23, "HSE06": 0.24}, {"member": "Cl", "note": "Its own record lists a doubt.", "r²SCAN+rVV10": 0.34, "RPBE": 0.33, "rev-vdW-DF2": 0.33, "HSE06": 0.35}, {"member": "Br", "note": "Its own record lists a doubt.", "r²SCAN+rVV10": 0.37, "RPBE": 0.35, "rev-vdW-DF2": 0.34, "HSE06": 0.37}], "agreement": {"margin": 0.03, "all methods": {"on_each_member's_sign": {"agree": 3, "disagree": 0}, "on_each_pair's_order": {"agree": 2, "disagree": 0, "too_close_to_tell": 1}}, "RPBE against r²SCAN+rVV10": {"on_each_member's_sign": {"agree": 3, "disagree": 0}, "on_each_pair's_order": {"agree": 2, "disagree": 0, "too_close_to_tell": 1}, "mean_difference": -0.0133, "mean_absolute_difference_as_percent_of_the_mean_size": 4.2, "mean_absolute_difference_in_changes_between_members_as_percent_of_their_mean_size": 7.7}, "rev-vdW-DF2 against r²SCAN+rVV10": {"on_each_member's_sign": {"agree": 3, "disagree": 0}, "on_each_pair's_order": {"agree": 2, "disagree": 0, "too_close_to_tell": 1}, "mean_difference": -0.0167, "mean_absolute_difference_as_percent_of_the_mean_size": 5.3, "mean_absolute_difference_in_changes_between_members_as_percent_of_their_mean_size": 15.4}, "HSE06 against r²SCAN+rVV10": {"on_each_member's_sign": {"agree": 3, "disagree": 0}, "on_each_pair's_order": {"agree": 2, "disagree": 0, "too_close_to_tell": 1}, "mean_difference": 0.00333, "mean_absolute_difference_as_percent_of_the_mean_size": 1.1, "mean_absolute_difference_in_changes_between_members_as_percent_of_their_mean_size": 7.7}}}]}